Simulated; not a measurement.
{"title": "Diffusion of Cu through HfC, as an interstitial", "series": ["Cu in conducting carbides, between the sites", "Guests in HfC, between the sites"], "method": "Plane-wave PAW DFT in our DFT code, in a neutral periodic cell of the ideal crystal, of fixed size, at 0 K, with no zero-point energy or spin–orbit coupling. The learned potential PET-OMat-S 1.0 proposed starting structures, and gives none of the values. r²SCAN relaxed them with quicker settings: a 2×2×2 k-mesh, a smearing of 0.2 eV, coarser grids, larger cores for a host's late metals, and plane waves that fade out around 390 eV. r²SCAN's energies are single points at those structures, on a 5×5×5 mesh (interpolated from a coarser one) with that cutoff at 450 eV and a search for lower electronic and magnetic states, and are extrapolated from a smearing of 0.1 eV to none. PBEsol, RPBE and optB86b-vdW gave single points on the coarse mesh, with spin only where r²SCAN has moments and with those structures stretched to each one's own lattice, and take r²SCAN's correction for the mesh. HSE06 did likewise at r²SCAN's lattice, for r²SCAN's lowest form and highest saddle alone, though a hybrid on so coarse a mesh is unreliable in a conductor.", "search": "The potential found 5 forms and tried 45 paths between them. r²SCAN then made 10 relaxations, screened the saddles that could matter by single points, and made 1 climbing-image elastic band, from bent starts. No saddle's vibrations were calculated. The search lets the guest push out a host atom that stays near, but adds no other defect to the ideal crystal. This is diffusion through the perfect lattice, while in a real film grain boundaries are often much faster.", "definitions": "The migration barrier is the highest saddle of the lowest path found on which the guest can travel without end, over the defect's lowest form. The highest saddle over the guest's own element is the solution energy plus the barrier. The guest comes from face-centred cubic Cu. The host's formation energy takes its carbon from diamond. A relaxation volume is by how much the defect would swell a free crystal, and directions are on the conventional cell's three axes.", "known_errors": "Interstitials' barriers in compounds haven't been checked against measurements. In tests, a final mesh 1.6 times as dense moved 9 barriers by 0.01 eV on average (0.4% of their size, and 0.03 eV at most), and 21 vacancies' formation energies by 0.03 eV on average (1.4% of their size, and 0.13 eV at most). Cells of twice the size moved 14 barriers by 0.09 eV on average (3.0% of their size, and 0.39 eV at most), and 12 vacancies' formation energies by 0.07 eV on average (2.3% of their size, and 0.29 eV at most). VASP in our DFT code's place moved 7 barriers by 0.01 eV on average (0.3% of their size, and 0.02 eV at most), and 4 vacancies' formation energies by 0.01 eV on average (0.3% of their size, and 0.02 eV at most). The search can miss a lower path or form. Of 53 routes that a test searched again, twice as hard and with other potentials, 4 ended with a saddle or a resting form over 0.1 eV lower, and 2 with one that much higher, by up to 23% of the barrier. ", "host": {"name": "HfC", "structure": "rock salt", "space_group": "Fm-3m (225)", "r²SCAN lattice constants, Å": [4.641, 4.641, 4.641], "r²SCAN bulk modulus, GPa": 245, "supercell": "128 sites, at least 13.13 Å from their images", "formation energy, eV per atom": {"r²SCAN": -1.14, "PBEsol": -1.0, "RPBE": -0.97, "optB86b-vdW": -1.05}, "r²SCAN mean Bader charges, e": {"Hf": 2.07, "C": -2.07}, "r²SCAN chemical potentials, in eV from the pure elements'": {"Hf-rich (where C vacancies cost nothing)": {"Hf": -0.84, "C": -1.44}, "C-rich": {"Hf": -2.28, "C": 0.0}}}, "values": {"migration barrier, eV": {"r²SCAN": 1.49, "PBEsol": 1.51, "RPBE": 1.39, "optB86b-vdW": 1.43, "HSE06": 1.57}, "solution energy, eV": {"r²SCAN": 5.46, "PBEsol": 5.54, "RPBE": 5.51, "optB86b-vdW": 5.58}, "highest saddle over the guest's own element, eV": {"r²SCAN": 6.94, "PBEsol": 7.05, "RPBE": 6.89, "optB86b-vdW": 7.01}, "directions": "That barrier is for travel in all three dimensions.", "agreement": "r²SCAN, PBEsol, RPBE and optB86b-vdW put the migration barrier from 1.39 to 1.51 eV, a spread of 8% of r²SCAN's value."}, "rates": {"about": "Each is log₁₀ of a rate in s⁻¹, as ν exp(−E/kT) with that functional's energy. ν is 4.6 THz, the frequency in a sine-shaped well of the limiting hop's r²SCAN height, length and mass. That leaves out the entropy and the number of equivalent hops, which can add two or more decades, and an error of 0.1 eV is 0.75 decades at 400 °C.", "one interstitial's passages over the highest saddle": {"100 °C": {"r²SCAN": -7.4, "PBEsol": -7.7, "RPBE": -6.0, "optB86b-vdW": -6.7}, "400 °C": {"r²SCAN": 1.5, "PBEsol": 1.4, "RPBE": 2.3, "optB86b-vdW": 1.9}, "800 °C": {"r²SCAN": 5.7, "PBEsol": 5.6, "RPBE": 6.2, "optB86b-vdW": 5.9}}}, "the lowest form, in r²SCAN": {"form": "The guest lies off the sites, 2.01 Å from the nearest.", "guest's nearest atoms' distances, Å": {"C": [2.04, 2.04, 2.04, 2.04], "Hf": [2.29, 2.29, 2.29, 2.29]}, "guest's Bader charge, e": 0.09, "guest's Bader volume, Å³": 8.7, "guest's moment, μB": 0.0, "relaxation volume, Å³": 16.1, "atoms around the guest (x y z from it, Å)": "C -1.18 1.18 1.18; C 1.18 1.18 -1.18; C 1.18 -1.18 1.18; C -1.18 -1.18 -1.18; Hf 1.32 1.32 1.32; Hf -1.32 1.32 -1.32; Hf -1.32 -1.32 1.32; Hf 1.32 -1.32 -1.32"}, "the highest saddle, in r²SCAN": {"on a hop in which": "the guest moves 2.32 Å", "guest's nearest atoms' distances, Å": {"C": [1.84, 1.85], "Hf": [2.16, 2.16]}, "guest's Bader charge, e": -0.01, "guest's Bader volume, Å³": 9.9, "guest's moment, μB": 0.0, "relaxation volume, Å³": 18.2, "atoms around the guest (x y z from it, Å)": "C 1.30 -1.30 0.00; C -1.31 1.31 0.00; Hf -1.53 -1.52 0.00; Hf 1.52 1.53 0.00; Hf 1.16 -1.16 -2.27; Hf 1.16 -1.16 2.27; Hf -1.17 1.17 -2.27; Hf -1.17 1.17 2.27; C -1.21 -1.20 -2.29; C 1.20 1.21 2.29; C 1.20 1.21 -2.29; C -1.21 -1.20 2.29"}, "path": {"about": "Energies here are r²SCAN's with the quicker settings, over form A, which is the lowest with the final ones. These hops can be repeated without end, and each round advances the guest by 1.64 Å along [1 0 1] on average.", "forms": {"A": {"energy, eV": 0.0, "form": "The guest lies off the sites, 2.01 Å from the nearest."}}, "hops": [{"from": "A", "to": "A", "in which": "the guest moves 2.32 Å", "top, eV": 1.47}]}, "run_times": ["r²SCAN relaxation of the perfect supercell, in our DFT code (128 atoms): 133 s on 16 vCPUs (AMD EPYC).", "r²SCAN single points at the full cutoff, on the fine mesh with a search for lower electronic states, and on the coarse mesh, in our DFT code, 3 runs (128 to 129 atoms): 469 to 911 s each on 32 vCPUs (AMD EPYC, Intel Xeon).", "single points in PBEsol, RPBE, optB86b-vdW, in our DFT code, 2 runs (128 to 129 atoms): 237 to 679 s each on 8 vCPUs (AMD EPYC, Intel Xeon).", "relaxations of a reference crystal or molecule in each functional, in our DFT code, 8 runs (1 to 8 atoms): 5 to 24 s each on 8 vCPUs (AMD EPYC).", "a search for forms and paths with the learned potential PET-OMat-S 1.0, which only proposes structures (129 atoms): 855 s on 8 vCPUs (AMD EPYC).", "a stretch of the search for the lowest path, which is many r²SCAN relaxations and elastic bands, in our DFT code (129 atoms): 2,139 s on 16 vCPUs (AMD EPYC).", "single points in HSE06, in our DFT code (129 atoms): 78 s on one H200."]}